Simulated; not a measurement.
{"material": "P6₃/mmc V₂GaC(10-10) on F-43m ScNiSb(110)", "family": "metals on semiconductors and insulators", "design": {"substrate": "ScNiSb", "film": "V2GaC", "fit": 1}, "method": "One abrupt interface between two stoichiometric slabs in vacuum, at 0 K, with the film strained to the substrate. Each crystal was relaxed beforehand in r²SCAN+rVV10 in VASP. The learned potential PET-MAD ranked its faces and endings, and with D3 chose the arrangement, and but for a ferromagnet set the film's thinning and inner displacements and each slab's far face, which DFT holds as they are. r²SCAN+rVV10 in our DFT code (PAW, 480 eV, dipole correction) relaxed up to 6 Å on each side of the interface, and the same atoms of each slab alone, for up to three pairs of endings. The values are those of the pair with the highest work of separation less what its two cuts cost in the potential. Band edges are those of the unstrained bulk crystals in HSE06, plus any spin–orbit shift from r²SCAN in VASP, lined up by the atoms' potentials in each slab's middle, and followed to the interface along any field there.", "check_against_measurements": {"summary": "The barriers were compared with published measurements on 249 pairs, whatever face was measured and with a pair's two barriers related by its measured gap, and were 0.45 eV off for electrons and 0.53 for holes (root mean square), with the largest misses on wide gaps. Their differences between two substrates under one metal beat predicting none, though for electrons only narrowly without the gaps of over 5 eV, but those between two metals on one substrate didn't: they were 0.44 eV off against 0.38, though 70% of those measured at 0.2 eV or more had the right sign. The works were compared with those of 62 pairs, mostly from liquid drops on ceramics or glass and then raised by 28% (the median by which the solid metals' calculated surface energies exceed their liquids' measured surface tensions), and were 0.76 J/m² too high on average, most of all on nitrides, SiC and diamond, and their differences were worse than predicting none (1.04 against 0.54 J/m²). The dipole is unchecked. Where two metals' barriers were calculated to differ by 0.65 eV or more, the measured difference was typically a third of that, so a ranking of metals is the calculation's, and may not hold in real contacts. The 25 electron barriers that were calculated at 0.6 eV or less, with 1.5 eV or more for holes, were 0.5 eV too low on average. About a fifth of the library was added after this comparison: most of its magnets, ordered alloys and semimetals, every crystal of over 24 atoms, and those with Pr, Nd or a noble gas. Eleven electron barriers with those metals, seven of them Cr's, were then 0.77 eV off, or 0.43 without Cr on BN, which was 2.2 eV too low. Three more were stopped unfinished.", "properties": {"electron barrier": {"bar": "missed, with an error in a change of substrate of 0.63 eV, against a bar of 0.40 and 1.31 for predicting no change", "least_change_taken_as_resolved": "0.65 eV"}, "hole barrier": {"bar": "missed, with an error in a change of substrate of 0.80 eV, against a bar of 0.40 and 1.71 for predicting no change", "least_change_taken_as_resolved": "0.8 eV"}}, "failed": {"a barrier's change between two metals on one substrate": "an error of 0.44 eV, against a bar of 0.40 and 0.38 for predicting no change", "work of separation": "an error in a change of 1.04 J/m², against a bar of 0.45 and 0.54 for predicting no change"}}, "known_limit": "Against measurements of liquid metals on crystals with a gap, this method's works of separation did worse than predicting no change. They are those of ideal, clean faces, and can be many times the measured ones, above all on diamond, SiC and nitrides. Our DFT code often warns that a k-mesh, which is shifted off Γ, lacks the crystal's symmetry. For 107 bulk crystals with that warning, the HSE06 gaps were within 0.1 eV of VASP's. Its effect on the slabs is untested.", "warnings": ["Nothing tests whether the two crystals would react, or whether this interface could be grown. Other faces, endings or oxygen contents can give very different values."], "substrate": {"formula": "ScNiSb", "space_group": "F-43m", "lattice_lengths_A": [6.066, 6.066, 6.066], "face": "(110)", "cells_in_the_ending": 1, "outer_planes_before_relaxing": "ScNiSb, ScNiSb at 2.1 Å", "hse06_gap_eV": 0.36, "spin_orbit_coupling_included": true, "bare_ionisation_energy_eV": 4.02, "bare_electron_affinity_eV": 3.66}, "film": {"formula": "V2GaC", "space_group": "P6_3/mmc", "lattice_lengths_A": [2.912, 2.912, 12.758], "face": "(10-10)", "cells_in_the_ending": 1, "outer_planes_before_relaxing": "Ga, V₂ at 0.8 Å, C₂ at 1.7 Å, V₂Ga at 2.5 Å", "bare_work_function_eV": 4.36}, "fit": "2 cells of V₂GaC(10-10) on 3 of ScNiSb(110), with [1-210] along [001], in 78.1 Å² and 179 atoms; the film is strained by +4.2% and +0.9% in the plane and −0.8% along its normal", "values": {"electron_barrier_eV": 0.26, "hole_barrier_eV": 0.1, "work_of_separation_J_per_m2": 1.71, "shortest_distance_across_A": 2.39, "interface_dipole_eV": 0.44}, "standard_errors": {}, "definitions": {"electron_barrier_eV": "The substrate's conduction edge less the Fermi level.", "hole_barrier_eV": "The Fermi level less the substrate's valence edge.", "work_of_separation_J_per_m2": "The energy to part the interface into two relaxed slabs, with the film still strained.", "shortest_distance_across_A": "The shortest distance between an atom of the substrate and one of the film.", "interface_dipole_eV": "How far joining raises the film's levels against the substrate's, from where a common vacuum level puts them."}, "search": ["the learned potential PET-MAD, with D3's dispersion, relaxed 32 placings, and has a work of separation of 1.87 J/m² for this one", "ScNiSb ends, before relaxing and in one cell of its face, in ScNiSb, ScNiSb at 2.1 Å", "V₂GaC ends, before relaxing and in one cell of its face, in Ga, V₂ at 0.8 Å, C₂ at 1.7 Å, V₂Ga at 2.5 Å"], "other_endings": [], "bonding": "shortest distance across 2.39 Å (Ga–Ni, the film's atom first); contacts within 1.17 times their covalent radii and 0.7 Å of both atoms' shortest: Ga–Ni 2.6 per nm² at 2.39–2.41 Å, V–Sc 5.1 per nm² at 2.75–2.85 Å, V–Sb 5.1 per nm² at 2.76–2.78 Å, C–Sc 2.6 per nm² at 2.82–2.83 Å, Ga–Sc 2.6 per nm² at 2.83 Å, Ga–Sb 2.6 per nm² at 2.90 Å, V–Ni 5.1 per nm² at 3.05–3.12 Å", "structure": {"cell_A": [[0.0, 6.066, 0.0], [-12.867, 0.0, 0.0], [0.0, 0.0, 50.4]], "symbols": "Sc Ni Sb Sc Ni Sb Sc Ni Sb Sc Ni Sb Sc Ni Sb Sc Ni Sb Sc Ni Sb Sc Ni Sb Sc Ni Sb Sc Ni Sb Sc Ni Sb Sc Ni Sb Sc Ni Sb Sc Ni Sb Sc Ni Sb Sc Ni Sb Sc Ni Sb Sc Ni Sb Sc Ni Sb Sc Ni Sb Sc Ni Sb Sc Ni Sb Sc Ni Sb Sc Ni Sb Sc Ni Sb Sc Ni Sb Sc Ni Sb Sc Ni Sb Sc Ni Sb Sc Ni Sb Sc Ni Sb Sc Ni Sb Sc Ni Sb Ga V V C C V V Ga V V Ga C C V V Ga V V Ga C C V V Ga V V Ga C C V V Ga V V Ga C C V V Ga Ga V V C C V V Ga V V Ga C C V V Ga V V Ga C C V V Ga V V Ga C C V V Ga V V Ga C C V V Ga", "substrate_atoms": 99, "positions_from_the_learned_potential_A": [[-8.58, 6.03, 7.64], [-6.43, 4.45, 7.74], [-8.58, 3.01, 7.44], [-6.43, 3.03, 9.69], [-8.58, 1.51, 9.74], [-6.43, 0.01, 9.72], [-8.58, 0.0, 11.86], [-6.43, 4.55, 11.86], [-8.58, 3.03, 11.86], [-6.43, 3.03, 13.98], [-8.58, 1.52, 13.98], [-6.43, 0.0, 13.98], [-8.58, 6.07, 16.13], [-6.43, 4.55, 16.13], [-8.58, 3.03, 16.13], [-6.43, 3.03, 18.27], [-8.58, 1.52, 18.27], [-6.43, 0.0, 18.27], [-8.58, 0.0, 20.42], [-6.43, 4.55, 20.42], [-8.58, 3.03, 20.42], [-6.43, 3.03, 22.56], [-8.58, 1.52, 22.56], [-6.43, 0.0, 22.56], [-8.6, 6.06, 24.7], [-6.44, 4.54, 24.67], [-8.61, 3.05, 24.67], [-6.43, 3.01, 26.72], [-8.62, 1.49, 26.72], [-6.43, 6.06, 26.8], [-8.71, 0.03, 28.83], [-6.44, 4.52, 28.88], [-8.62, 3.03, 28.81], [-4.29, 6.03, 7.64], [-2.14, 4.45, 7.74], [-4.29, 3.01, 7.44], [-2.14, 3.03, 9.69], [-4.29, 1.51, 9.74], [-2.15, 0.01, 9.72], [-4.29, 0.0, 11.86], [-2.15, 4.55, 11.86], [-4.29, 3.03, 11.86], [-2.14, 3.03, 13.98], [-4.29, 1.52, 13.98], [-2.14, 0.0, 13.98], [-4.29, 6.07, 16.13], [-2.14, 4.55, 16.13], [-4.29, 3.03, 16.13], [-2.14, 3.03, 18.27], [-4.29, 1.52, 18.27], [-2.14, 0.0, 18.27], [-4.29, 0.0, 20.42], [-2.14, 4.55, 20.42], [-4.29, 3.03, 20.42], [-2.14, 3.03, 22.56], [-4.29, 1.52, 22.56], [-2.14, 0.0, 22.56], [-4.26, 6.06, 24.7], [-2.12, 4.55, 24.7], [-4.26, 3.05, 24.67], [-2.06, 3.03, 26.86], [-4.25, 1.49, 26.72], [-2.05, 6.05, 26.87], [-4.15, 0.03, 28.84], [-2.1, 4.51, 28.98], [-4.26, 3.03, 28.81], [-12.87, 6.03, 7.64], [-10.72, 4.45, 7.74], [-12.87, 3.01, 7.44], [-10.72, 3.03, 9.69], [-0.0, 1.51, 9.74], [-10.72, 0.01, 9.72], [-12.87, 0.0, 11.86], [-10.72, 4.55, 11.86], [-0.0, 3.03, 11.86], [-10.72, 3.03, 13.98], [0.0, 1.52, 13.98], [-10.72, 0.0, 13.98], [0.0, 6.07, 16.13], [-10.72, 4.55, 16.13], [0.0, 3.03, 16.13], [-10.72, 3.03, 18.27], [0.0, 1.52, 18.27], [-10.72, 0.0, 18.27], [0.0, 0.0, 20.42], [-10.72, 4.55, 20.42], [0.0, 3.03, 20.42], [-10.72, 3.03, 22.56], [0.0, 1.52, 22.56], [-10.72, 0.0, 22.56], [-12.87, 6.06, 24.69], [-10.75, 4.55, 24.7], [-0.0, 3.02, 24.7], [-10.81, 3.04, 26.86], [-0.0, 1.52, 26.92], [-10.82, 6.05, 26.87], [-0.01, 6.03, 29.32], [-10.78, 4.51, 28.97], [-0.0, 2.97, 29.21], [-0.0, 0.06, 42.96], [-2.07, 4.6, 42.17], [-10.8, 4.61, 42.17], [-9.58, 0.06, 41.7], [-3.29, 0.05, 41.7], [-4.27, 4.6, 40.79], [-8.6, 4.6, 40.79], [-12.87, 4.6, 40.61], [-2.12, 0.05, 39.92], [-10.75, 0.05, 39.92], [-6.44, 0.06, 40.12], [-9.61, 4.6, 39.11], [-3.26, 4.6, 39.11], [-4.33, 0.05, 38.29], [-8.54, 0.05, 38.29], [-12.87, 0.06, 38.26], [-2.14, 4.6, 37.46], [-10.73, 4.6, 37.46], [-6.43, 4.61, 37.52], [-9.65, 0.06, 36.64], [-3.22, 0.05, 36.64], [-4.29, 4.61, 35.81], [-8.58, 4.61, 35.81], [-0.0, 4.6, 35.77], [-2.1, 3.09, 34.99], [-10.77, 3.09, 34.99], [-6.43, 3.1, 35.06], [-9.73, 4.61, 34.16], [-3.14, 4.61, 34.15], [-4.27, 0.04, 33.35], [-8.6, 0.04, 33.36], [-0.0, 0.04, 33.17], [-2.12, 4.62, 32.44], [-10.75, 4.62, 32.44], [-6.43, 4.68, 32.76], [-9.78, 3.09, 31.68], [-3.09, 3.09, 31.68], [-4.35, 4.54, 31.11], [-8.53, 4.55, 31.11], [-6.44, 3.02, 30.75], [-0.0, 3.09, 42.96], [-2.07, 1.57, 42.17], [-10.8, 1.57, 42.17], [-9.58, 3.09, 41.7], [-3.29, 3.09, 41.7], [-4.27, 1.57, 40.79], [-8.6, 1.57, 40.79], [-12.87, 1.57, 40.61], [-2.12, 3.08, 39.92], [-10.75, 3.09, 39.92], [-6.44, 3.09, 40.12], [-9.61, 1.57, 39.11], [-3.26, 1.57, 39.11], [-4.33, 3.08, 38.29], [-8.54, 3.09, 38.29], [-12.87, 3.09, 38.26], [-2.14, 1.57, 37.46], [-10.73, 1.57, 37.46], [-6.43, 1.57, 37.52], [-9.65, 3.09, 36.64], [-3.22, 3.08, 36.64], [-4.29, 1.57, 35.81], [-8.58, 1.57, 35.81], [-0.0, 1.58, 35.77], [-2.09, 0.05, 34.99], [-10.78, 0.05, 34.99], [-6.43, 0.04, 35.06], [-9.73, 1.57, 34.16], [-3.14, 1.57, 34.16], [-4.3, 3.1, 33.38], [-8.57, 3.1, 33.38], [-0.0, 3.11, 33.22], [-2.1, 1.56, 32.47], [-10.77, 1.56, 32.47], [-6.43, 1.51, 32.82], [-9.76, 0.05, 31.49], [-3.11, 0.05, 31.48], [-4.32, 1.62, 31.2], [-8.55, 1.62, 31.2], [-6.44, 0.21, 30.48]], "relaxed_positions_A": [[-8.58, 6.03, 7.64], [-6.43, 4.45, 7.74], [-8.58, 3.01, 7.44], [-6.43, 3.03, 9.69], [-8.58, 1.51, 9.74], [-6.43, 0.01, 9.72], [-8.58, 0.0, 11.86], [-6.43, 4.55, 11.86], [-8.58, 3.03, 11.86], [-6.43, 3.03, 13.98], [-8.58, 1.52, 13.98], [-6.43, 0.0, 13.98], [-8.58, 6.07, 16.13], [-6.43, 4.55, 16.13], [-8.58, 3.03, 16.13], [-6.43, 3.03, 18.27], [-8.58, 1.52, 18.27], [-6.43, 0.0, 18.27], [-8.58, 0.0, 20.42], [-6.43, 4.55, 20.42], [-8.58, 3.03, 20.42], [-6.43, 3.03, 22.56], [-8.58, 1.52, 22.56], [-6.43, 0.0, 22.56], [-8.6, 6.06, 24.7], [-6.43, 4.55, 24.68], [-8.61, 3.04, 24.68], [-6.43, 3.01, 26.73], [-8.61, 1.5, 26.75], [-6.43, 6.06, 26.83], [-8.72, 0.02, 28.9], [-6.43, 4.52, 28.9], [-8.61, 3.0, 28.84], [-4.29, 6.03, 7.64], [-2.14, 4.45, 7.74], [-4.29, 3.01, 7.44], [-2.14, 3.03, 9.69], [-4.29, 1.51, 9.74], [-2.15, 0.01, 9.72], [-4.29, 0.0, 11.86], [-2.15, 4.55, 11.86], [-4.29, 3.03, 11.86], [-2.14, 3.03, 13.98], [-4.29, 1.52, 13.98], [-2.14, 0.0, 13.98], [-4.29, 6.07, 16.13], [-2.14, 4.55, 16.13], [-4.29, 3.03, 16.13], [-2.14, 3.03, 18.27], [-4.29, 1.52, 18.27], [-2.14, 0.0, 18.27], [-4.29, 0.0, 20.42], [-2.14, 4.55, 20.42], [-4.29, 3.03, 20.42], [-2.14, 3.03, 22.56], [-4.29, 1.52, 22.56], [-2.14, 0.0, 22.56], [-4.27, 6.06, 24.7], [-2.12, 4.55, 24.7], [-4.26, 3.04, 24.68], [-2.05, 3.04, 26.88], [-4.26, 1.49, 26.75], [-2.07, 6.06, 26.87], [-4.14, 0.02, 28.9], [-2.11, 4.5, 28.99], [-4.26, 3.0, 28.84], [-12.87, 6.03, 7.64], [-10.72, 4.45, 7.74], [-12.87, 3.01, 7.44], [-10.72, 3.03, 9.69], [-0.0, 1.51, 9.74], [-10.72, 0.01, 9.72], [-12.87, 0.0, 11.86], [-10.72, 4.55, 11.86], [-0.0, 3.03, 11.86], [-10.72, 3.03, 13.98], [0.0, 1.52, 13.98], [-10.72, 0.0, 13.98], [0.0, 6.07, 16.13], [-10.72, 4.55, 16.13], [0.0, 3.03, 16.13], [-10.72, 3.03, 18.27], [0.0, 1.52, 18.27], [-10.72, 0.0, 18.27], [0.0, 0.0, 20.42], [-10.72, 4.55, 20.42], [0.0, 3.03, 20.42], [-10.72, 3.03, 22.56], [0.0, 1.52, 22.56], [-10.72, 0.0, 22.56], [-12.87, 6.06, 24.71], [-10.75, 4.55, 24.7], [-0.0, 3.01, 24.7], [-10.82, 3.04, 26.88], [-0.0, 1.49, 26.89], [-10.8, 6.06, 26.87], [-0.0, 6.01, 29.22], [-10.76, 4.5, 28.99], [-0.0, 2.94, 29.23], [-0.0, 0.06, 43.01], [-2.07, 4.61, 42.22], [-10.8, 4.61, 42.22], [-9.58, 0.06, 41.75], [-3.29, 0.06, 41.75], [-4.27, 4.61, 40.84], [-8.6, 4.61, 40.84], [-12.87, 4.61, 40.67], [-2.12, 0.06, 39.97], [-10.75, 0.06, 39.97], [-6.44, 0.06, 40.17], [-9.61, 4.61, 39.16], [-3.26, 4.61, 39.16], [-4.33, 0.06, 38.34], [-8.54, 0.06, 38.34], [-12.87, 0.06, 38.31], [-2.14, 4.61, 37.51], [-10.73, 4.61, 37.51], [-6.43, 4.61, 37.57], [-9.65, 0.06, 36.7], [-3.22, 0.06, 36.7], [-4.3, 4.61, 35.84], [-8.57, 4.61, 35.84], [-0.0, 4.61, 35.81], [-2.1, 3.09, 35.04], [-10.77, 3.09, 35.04], [-6.44, 3.11, 35.16], [-9.74, 4.62, 34.2], [-3.13, 4.62, 34.2], [-4.28, 0.07, 33.42], [-8.59, 0.07, 33.42], [-0.0, 0.05, 33.18], [-2.13, 4.62, 32.48], [-10.74, 4.62, 32.48], [-6.44, 4.65, 32.86], [-9.78, 3.09, 31.7], [-3.09, 3.09, 31.7], [-4.36, 4.53, 31.15], [-8.51, 4.53, 31.15], [-6.43, 3.0, 30.77], [-0.0, 3.09, 43.01], [-2.07, 1.58, 42.22], [-10.8, 1.58, 42.22], [-9.58, 3.09, 41.75], [-3.29, 3.09, 41.75], [-4.27, 1.57, 40.84], [-8.6, 1.58, 40.84], [-12.87, 1.58, 40.67], [-2.12, 3.09, 39.97], [-10.75, 3.09, 39.97], [-6.44, 3.09, 40.17], [-9.61, 1.58, 39.16], [-3.26, 1.57, 39.16], [-4.33, 3.09, 38.34], [-8.54, 3.09, 38.34], [-12.87, 3.09, 38.31], [-2.14, 1.58, 37.51], [-10.73, 1.58, 37.51], [-6.43, 1.58, 37.57], [-9.65, 3.09, 36.7], [-3.22, 3.09, 36.7], [-4.31, 1.57, 35.85], [-8.56, 1.57, 35.85], [-0.0, 1.57, 35.8], [-2.09, 0.06, 35.04], [-10.78, 0.06, 35.04], [-6.44, 0.04, 35.17], [-9.72, 1.57, 34.21], [-3.15, 1.57, 34.21], [-4.29, 3.1, 33.45], [-8.58, 3.11, 33.45], [-0.0, 3.09, 33.24], [-2.12, 1.56, 32.51], [-10.76, 1.56, 32.51], [-6.44, 1.55, 32.97], [-9.76, 0.05, 31.52], [-3.11, 0.05, 31.52], [-4.33, 1.61, 31.25], [-8.54, 1.61, 31.25], [-6.43, 0.18, 30.55]], "largest_force_eV_per_A": 0.029}, "run_times": ["structure search with the learned potential PET-MAD and D3 (179 atoms): 236 s on 16 vCPUs (Intel Xeon).", "r²SCAN+rVV10 potentials and edges of a bulk crystal in our DFT code (3 atoms): 5 s on 16 vCPUs (AMD EPYC).", "HSE06 band edges of a bulk crystal in our DFT code (3 atoms): 17 s on 16 vCPUs (AMD EPYC).", "r²SCAN+rVV10 relaxation of a slab in our DFT code, 3 runs (80 to 179 atoms): 95 to 961 s each on 16 vCPUs (AMD EPYC).", "r²SCAN+rVV10 single point of a slab in our DFT code (179 atoms): 341 s on 60 vCPUs (AMD EPYC).", "r²SCAN+rVV10 single point of a slab in our DFT code, 2 runs (80 to 99 atoms): 94 to 327 s each on 16 vCPUs (AMD EPYC)."]}